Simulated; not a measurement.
{"material": "Fm-3m LaMg₃(111) on P6₃/mmc MoS₂(0001)", "family": "metals on semiconductors and insulators", "design": {"substrate": "MoS2", "film": "LaMg3", "fit": 1}, "method": "One abrupt interface between two stoichiometric slabs in vacuum, at 0 K, with the film strained to the substrate. Indices are on the axes of each space group's standard setting. Each crystal was relaxed beforehand in r²SCAN+rVV10 in VASP. The learned potential PET-MAD ranked its faces and endings, and with D3 chose the arrangement, and but for magnetic metals and some other magnets set the film's thinning and inner displacements and each slab's far face, which DFT holds as they are. r²SCAN+rVV10 in our DFT code (PAW, 480 eV, dipole correction) relaxed up to 6 Å on each side of the interface, and the same atoms of each slab alone, for up to three pairs of endings. The values are those of the pair with the highest work of separation less the cost of its two cuts, which is the potential's less what the bare slabs gain in DFT. Band edges are those of the unstrained bulk crystals in HSE06, plus any spin–orbit shift from r²SCAN in VASP, lined up by the atoms' potentials in each slab's middle, and followed to the interface along any field there.", "check_against_measurements": {"summary": "The barriers were compared with published measurements on 249 pairs, whatever face was measured and with a pair's two barriers related by its measured gap, and were 0.45 eV off for electrons and 0.53 for holes (root mean square), with the largest misses on wide gaps. Their differences between two substrates under one metal beat predicting none, though for electrons only narrowly without the gaps of over 5 eV, but those between two metals on one substrate didn't: they were 0.44 eV off against 0.38, though 70% of those measured at 0.2 eV or more had the right sign. The works were compared with those of 62 pairs, mostly from liquid drops on ceramics or glass and then raised by 28% (the median by which the solid metals' calculated surface energies exceed their liquids' measured surface tensions), and were 0.76 J/m² too high on average, most of all on nitrides, SiC and diamond, and their differences were worse than predicting none (1.04 against 0.54 J/m²). The dipole is unchecked. Where two metals' barriers were calculated to differ by 0.65 eV or more, the measured difference was typically a third of that, so a ranking of metals is the calculation's, and may not hold in real contacts. The 25 electron barriers that were calculated at 0.6 eV or less, with 1.5 eV or more for holes, were 0.5 eV too low on average. About a fifth of the library was added after this comparison: most of its magnets, ordered alloys and semimetals, every crystal of over 24 atoms, and those with Pr, Nd or a noble gas. Eleven electron barriers with those metals, seven of them Cr's, were then 0.77 eV off, or 0.43 without Cr on BN, which was 2.2 eV too low. Three more were stopped unfinished.", "properties": {"electron barrier": {"bar": "missed, with an error in a change of substrate of 0.63 eV, against a bar of 0.40 and 1.31 for predicting no change", "least_change_taken_as_resolved": "0.65 eV"}, "hole barrier": {"bar": "missed, with an error in a change of substrate of 0.80 eV, against a bar of 0.40 and 1.71 for predicting no change", "least_change_taken_as_resolved": "0.8 eV"}}, "failed": {"a barrier's change between two metals on one substrate": "an error of 0.44 eV, against a bar of 0.40 and 0.38 for predicting no change", "work of separation": "an error in a change of 1.04 J/m², against a bar of 0.45 and 0.54 for predicting no change"}}, "known_limit": "Against measurements of liquid metals on crystals with a gap, this method's works of separation did worse than predicting no change. They are those of ideal, clean faces, and can be many times the measured ones, above all on diamond, SiC and nitrides.", "warnings": ["Nothing tests how far the two crystals would react in time, or whether this interface could be grown. Other faces, endings or oxygen contents can give very different values."], "substrate": {"formula": "MoS2", "space_group": "P6_3/mmc", "lattice_lengths_A": [3.175, 3.175, 12.402], "face": "(0001)", "cells_in_the_ending": 1, "outer_planes_before_relaxing": "S, Mo at 1.6 Å", "on_the_relaxed_bare_face": "each element's outermost atom lies at a depth of 0.0 Å for S and 1.6 Å for Mo", "hse06_gap_eV": 1.45, "r2scan_rvv10_gap_without_spin_orbit_coupling_eV": 1.01, "spin_orbit_coupling_included": true, "bare_ionisation_energy_eV": 5.73, "bare_electron_affinity_eV": 4.29}, "film": {"formula": "LaMg3", "space_group": "Fm-3m", "lattice_lengths_A": [7.47, 7.47, 7.47], "face": "(111)", "cells_in_the_ending": 1, "outer_planes_before_relaxing": "Mg, La at 1.1 Å, Mg at 2.2 Å", "on_the_relaxed_bare_face": "each element's outermost atom lies at a depth of 0.0 Å for Mg and 0.9 Å for La", "note": "The lattice lengths are the unstrained crystal's, and the bare levels the strained film's.", "bare_work_function_eV": 3.61}, "fit": "1 cell of LaMg₃(111) on 3 of MoS₂(0001), with [1-10] along [1-100], in 26.2 Å² and 48 atoms; the film is strained by +4.1% and +4.1% in the plane and −1.4% along its normal", "values": {"electron_barrier_eV": 0.49, "hole_barrier_eV": 0.96, "work_of_separation_J_per_m2": 1.24, "shortest_distance_across_A": 2.59, "interface_dipole_eV": -1.17}, "standard_errors": {"work_of_separation_J_per_m2": 0.01, "electron_barrier_eV": 0.03, "hole_barrier_eV": 0.03, "interface_dipole_eV": 0.5, "shortest_distance_across_A": 0.15}, "definitions": {"electron_barrier_eV": "The substrate's conduction edge less the Fermi level.", "hole_barrier_eV": "The Fermi level less the substrate's valence edge.", "work_of_separation_J_per_m2": "The energy to part the interface into two relaxed slabs, with the film still strained.", "shortest_distance_across_A": "The shortest distance between an atom of the substrate and one of the film.", "interface_dipole_eV": "How far joining raises the film's levels against the substrate's, from where a common vacuum level puts them.", "standard_errors": "Rough allowances for tied endings, a field in a slab, charge in r²SCAN's bands or a semimetal's gap on the k-mesh. They aren't statistical, and leave out the method's own error."}, "search": ["the learned potential PET-MAD, with D3's dispersion, relaxed 30 placings of 3 pairs of endings, and has a work of separation of 1.43 J/m² for this one", "MoS₂ ends, before relaxing and in one cell of its face, in S, Mo at 1.6 Å", "LaMg₃ ends, before relaxing and in one cell of its face, in Mg, La at 1.1 Å, Mg at 2.2 Å"], "other_endings": ["in the same DFT with LaMg₃ ending in La, Mg at 1.1 Å, Mg at 2.2 Å, which ranks 0.07 J/m² behind: electron barrier 0.43 eV, hole barrier 1.01 eV, dipole −2.17 eV and work of separation 1.23 J/m², with a bare work function of 2.55 eV for LaMg₃ and La–S nearest across (its joined cell's furthest atom, of La, moved 0.11 Å)", "in the same DFT with LaMg₃ ending in Mg, Mg at 1.1 Å, Mg at 2.2 Å, which ranks 0.51 J/m² behind: electron barrier 0.39 eV, hole barrier 1.05 eV, dipole −1.83 eV and work of separation 0.79 J/m², with a bare work function of 2.85 eV for LaMg₃ and Mg–S nearest across (its joined cell's furthest atom, of Mg, moved 0.44 Å)", "another pair of endings ties with the first, in this ranking or in the potential's alone, so its values could have come first"], "bonding": "shortest distance across 2.59 Å (Mg–S, the film's atom first); contacts within 1.17 times their covalent radii and 0.7 Å of both atoms' shortest: Mg–S 11.5 per nm² at 2.59–2.60 Å, La–S 11.5 per nm² at 3.00–3.01 Å", "structure": {"cell_A": [[0.0, 5.499, 0.0], [-4.762, -2.749, 0.0], [0.0, 0.0, 48.0]], "symbols": "S Mo S S Mo S S Mo S S Mo S S Mo S S Mo S S Mo S S Mo S S Mo S S Mo S S Mo S S Mo S Mg Mg La Mg Mg Mg La Mg Mg Mg La Mg", "substrate_atoms": 36, "positions_from_the_learned_potential_A": [[-1.59, 0.92, 6.87], [-3.18, 1.83, 8.43], [-1.59, 0.92, 9.98], [-3.17, 1.83, 13.03], [-1.59, 0.92, 14.59], [-3.17, 1.83, 16.14], [-1.59, 0.92, 19.23], [-3.17, 1.83, 20.79], [-1.59, 0.92, 22.35], [-3.18, 1.83, 25.29], [-1.59, 0.91, 26.86], [-3.18, 1.84, 28.45], [-3.18, -1.83, 6.87], [-0.0, 1.83, 8.43], [-3.18, -1.83, 9.98], [-0.0, 1.83, 13.03], [-3.17, -1.83, 14.59], [-0.0, 1.83, 16.14], [-3.17, -1.83, 19.23], [-0.0, 1.83, 20.79], [-3.17, -1.83, 22.35], [-4.76, -0.92, 25.29], [-3.17, 3.66, 26.86], [-4.74, -0.92, 28.45], [-0.0, 3.67, 6.87], [-1.59, -0.92, 8.43], [-0.0, 3.67, 9.98], [-1.59, 4.58, 13.03], [-0.0, 3.67, 14.59], [-1.59, 4.58, 16.14], [-0.0, 3.67, 19.23], [-1.59, 4.58, 20.79], [-0.0, 3.67, 22.35], [-1.59, 4.58, 25.29], [-4.76, 0.91, 26.87], [-1.6, 4.56, 28.45], [-2.94, 3.64, 41.13], [-4.53, 0.89, 40.51], [-1.35, 0.89, 39.41], [-2.94, 3.64, 38.25], [-4.53, 0.89, 37.25], [-1.36, 0.89, 36.11], [-2.94, 3.64, 35.1], [-4.54, 0.89, 34.12], [-1.44, 0.89, 33.06], [-3.15, 3.66, 31.91], [-0.0, 3.66, 30.8], [-1.59, 0.91, 30.17]], "relaxed_positions_A": [[-1.59, 0.92, 6.87], [-3.18, 1.83, 8.43], [-1.59, 0.92, 9.98], [-3.17, 1.83, 13.03], [-1.59, 0.92, 14.59], [-3.17, 1.83, 16.14], [-1.59, 0.92, 19.23], [-3.17, 1.83, 20.79], [-1.59, 0.92, 22.35], [-3.15, 1.83, 25.34], [-1.56, 0.91, 26.9], [-3.16, 1.84, 28.51], [-3.18, -1.83, 6.87], [-0.0, 1.83, 8.43], [-3.18, -1.83, 9.98], [0.0, 1.83, 13.03], [-3.17, -1.83, 14.59], [0.0, 1.83, 16.14], [-3.17, -1.83, 19.23], [0.0, 1.83, 20.79], [-3.17, -1.83, 22.35], [-4.74, -0.92, 25.34], [-3.15, 3.67, 26.89], [-4.72, -0.91, 28.51], [-0.0, 3.67, 6.87], [-1.59, -0.92, 8.43], [-0.0, 3.67, 9.98], [-1.59, 4.58, 13.03], [0.0, 3.67, 14.59], [-1.59, 4.58, 16.14], [0.0, 3.67, 19.23], [-1.59, 4.58, 20.79], [0.0, 3.67, 22.35], [-1.56, 4.58, 25.34], [-4.74, 0.92, 26.89], [-1.56, 4.56, 28.51], [-3.12, 3.63, 41.39], [-4.71, 0.88, 40.77], [-1.54, 0.88, 39.67], [-3.13, 3.63, 38.51], [-4.71, 0.88, 37.52], [-1.54, 0.88, 36.37], [-3.13, 3.63, 35.36], [-4.71, 0.89, 34.26], [-1.54, 0.9, 33.29], [-3.14, 3.65, 32.08], [0.04, 3.66, 30.9], [-1.55, 0.92, 30.33]], "largest_force_eV_per_A": 0.032}, "run_times": ["structure search with the learned potential PET-MAD and D3 (48 atoms): 115 s on 16 vCPUs (Intel Xeon).", "r²SCAN+rVV10 potentials and edges of a bulk crystal in our DFT code (6 atoms): 5 s on 16 vCPUs (Intel Xeon).", "HSE06 band edges of a bulk crystal in our DFT code (6 atoms): 6 s on 16 vCPUs (AMD EPYC).", "r²SCAN+rVV10 relaxation of a slab in our DFT code, 7 runs (12 to 48 atoms): 23 to 76 s each on 16 vCPUs (Intel Xeon).", "r²SCAN+rVV10 single point of a slab in our DFT code, 7 runs (12 to 48 atoms): 20 to 119 s each on 16 vCPUs (AMD EPYC, Intel Xeon)."]}